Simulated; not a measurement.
{"material": "Fm-3m K₂S(111) on P6₃mc BeO(10-10)", "family": "junctions of semiconductors and insulators", "design": {"substrate": "BeO", "film": "K2S", "fit": 1}, "method": "One abrupt interface between two stoichiometric slabs in vacuum, at 0 K, with the film strained to the substrate. Indices are on the axes of each space group's standard setting. Each crystal was relaxed beforehand in r²SCAN+rVV10 in VASP. The learned potential PET-MAD ranked its faces and endings, and with D3 chose the arrangement, and but for magnetic metals and some other magnets set the film's thinning and inner displacements and each slab's far face, which DFT holds as they are. r²SCAN+rVV10 in our DFT code (PAW, 480 eV, dipole correction) relaxed up to 6 Å on each side of the interface, and the same atoms of each slab alone, for up to three pairs of endings. The values are those of the pair with the highest work of separation less the cost of its two cuts, which is the potential's less what the bare slabs gain in DFT. Band edges are those of the unstrained bulk crystals in HSE06, plus any spin–orbit shift from r²SCAN in VASP, lined up by the atoms' potentials in each slab's middle, and followed to the interface along any field there.", "check_against_measurements": {"summary": "The valence offsets were compared with published measurements on 103 pairs, whatever face was measured, and the conduction offsets on 40, many of them derived from measured gaps. They were 0.91 and 0.93 eV off (root mean square). Half of the valence offsets were within 0.38 eV, but 19 missed by over 1 eV, and the worst by 3.9 eV. Sorted afterwards, those with a face that is said to be made neutral by a partly filled plane, or with a warning of a field, did no better than predicting no change, and those with a gap of over 6 eV were about 1.2 eV off. The work and the dipole are unchecked. About a fifth of the library was added after this comparison: most of its magnets, ordered alloys and semimetals, every crystal of over 24 atoms, and those with Pr, Nd or a noble gas.", "properties": {"valence offset": {"bar": "missed, with a mean error in a change of 0.92 eV, against a bar of 0.35 and 1.76 for predicting no change", "least_change_taken_as_resolved": "0.95 eV"}, "conduction offset": {"bar": "missed, with a mean error in a change of 0.70 eV, against a bar of 0.35 and 1.42 for predicting no change", "least_change_taken_as_resolved": "0.95 eV"}}}, "known_limit": "Our DFT code often warns that a k-mesh, which is shifted off Γ, lacks the crystal's symmetry. For 107 bulk crystals with that warning, the HSE06 gaps were within 0.1 eV of VASP's. Its effect on the slabs is untested.", "warnings": ["Nothing tests how far the two crystals would react in time, or whether this interface could be grown. Other faces, endings or oxygen contents can give very different values."], "substrate": {"formula": "BeO", "space_group": "P6_3mc", "lattice_lengths_A": [2.689, 2.689, 4.366], "face": "(10-10)", "cells_in_the_ending": 1, "outer_planes_before_relaxing": "BeO, BeO at 0.8 Å, BeO at 2.3 Å", "on_the_relaxed_bare_face": "each element's outermost atom lies at a depth of 0.0 Å for O and 0.2 Å for Be", "hse06_gap_eV": 9.59, "r2scan_rvv10_gap_without_spin_orbit_coupling_eV": 8.51, "spin_orbit_coupling_included": false, "bare_ionisation_energy_eV": 8.48, "bare_electron_affinity_eV": -1.11}, "film": {"formula": "K2S", "space_group": "Fm-3m", "lattice_lengths_A": [7.365, 7.365, 7.365], "face": "(111)", "cells_in_the_ending": 1, "outer_planes_before_relaxing": "K, S at 1.1 Å, K at 2.1 Å", "on_the_relaxed_bare_face": "each element's outermost atom lies at a depth of 0.0 Å for K and 1.1 Å for S", "note": "The lattice lengths are the unstrained crystal's, and the bare levels the strained film's.", "hse06_gap_eV": 3.36, "r2scan_rvv10_gap_without_spin_orbit_coupling_eV": 2.68, "spin_orbit_coupling_included": false, "bare_ionisation_energy_eV": 3.75, "bare_electron_affinity_eV": 0.4}, "fit": "1 cell of K₂S(111) on 2 of BeO(10-10), with [10-1] along [1-21-3], in 23.5 Å² and 71 atoms; the film is strained by +3.2% and −3.2% in the plane and +0.2% along its normal", "values": {"valence_offset_eV": 2.86, "conduction_offset_eV": -3.38, "work_of_separation_J_per_m2": 0.54, "shortest_distance_across_A": 2.68, "interface_dipole_eV": -1.86, "alignment": "straddling (type I), with the lower conduction edge in K₂S and the higher valence edge in K₂S"}, "standard_errors": {}, "definitions": {"valence_offset_eV": "The film's valence edge less the substrate's.", "conduction_offset_eV": "The film's conduction edge less the substrate's.", "work_of_separation_J_per_m2": "The energy to part the interface into two relaxed slabs, with the film still strained.", "shortest_distance_across_A": "The shortest distance between an atom of the substrate and one of the film.", "interface_dipole_eV": "How far joining raises the film's levels against the substrate's, from where a common vacuum level puts them."}, "search": ["the learned potential PET-MAD, with D3's dispersion, relaxed 32 placings, and has a work of separation of 0.68 J/m² for this one", "BeO ends, before relaxing and in one cell of its face, in BeO, BeO at 0.8 Å, BeO at 2.3 Å", "K₂S ends, before relaxing and in one cell of its face, in K, S at 1.1 Å, K at 2.1 Å"], "other_endings": [], "bonding": "shortest distance across 2.68 Å (K–O, the film's atom first); contacts within 1.17 times their covalent radii and 0.7 Å of both atoms' shortest: K–O 8.5 per nm² at 2.68–2.70 Å, K–Be 4.3 per nm² at 2.90 Å", "structure": {"cell_A": [[2.689, 4.366, 0.0], [-2.689, 4.366, 0.0], [0.0, 0.0, 50.4]], "symbols": "Be O Be O Be O Be O Be O Be O Be O Be O Be O Be O Be O Be O Be O Be O Be O Be O Be O Be O Be O Be O Be O Be O Be O Be O Be O Be O Be O Be O K S K K S K K S K K S K K S K", "substrate_atoms": 56, "positions_from_the_learned_potential_A": [[-0.0, 8.59, 7.45], [-0.0, 7.11, 7.23], [1.34, 2.2, 7.86], [-1.35, 4.9, 7.93], [1.34, 4.35, 9.55], [1.34, 2.72, 9.52], [-0.0, 6.56, 10.27], [-0.0, 4.9, 10.28], [-0.0, 8.73, 11.84], [-0.0, 7.08, 11.84], [-1.34, 6.55, 12.61], [-1.34, 4.9, 12.61], [1.34, 4.37, 14.16], [1.34, 2.72, 14.16], [-0.0, 6.55, 14.94], [-0.0, 4.9, 14.94], [-0.0, 8.73, 16.49], [-0.0, 7.08, 16.49], [-1.34, 6.55, 17.27], [-1.34, 4.9, 17.27], [1.35, 4.38, 18.81], [1.34, 2.72, 18.83], [0.0, 2.16, 19.54], [0.0, 0.54, 19.59], [-0.0, 0.01, 21.23], [-0.0, 7.09, 21.17], [-1.33, 6.42, 21.66], [-1.34, 4.93, 21.87], [-0.0, 4.23, 7.45], [-0.0, 2.74, 7.23], [-1.35, 2.2, 7.86], [1.34, 4.9, 7.93], [-1.34, 4.35, 9.55], [-1.35, 2.72, 9.52], [-0.0, 2.19, 10.27], [-0.0, 0.54, 10.28], [-0.0, 4.37, 11.84], [-0.0, 2.72, 11.84], [1.34, 6.55, 12.61], [1.34, 4.9, 12.61], [-1.34, 4.37, 14.16], [-1.34, 2.72, 14.16], [-0.0, 2.18, 14.94], [-0.0, 0.53, 14.94], [-0.0, 4.37, 16.49], [-0.0, 2.72, 16.49], [1.34, 6.55, 17.27], [1.34, 4.9, 17.27], [-1.35, 4.38, 18.81], [-1.34, 2.72, 18.84], [-0.0, 6.54, 19.54], [0.0, 4.91, 19.58], [-0.0, 4.39, 21.17], [-0.0, 2.73, 21.21], [1.33, 6.41, 21.66], [1.33, 4.92, 21.87], [-0.02, 4.16, 43.17], [-0.02, 1.23, 42.11], [-0.02, 7.01, 41.02], [-0.03, 1.28, 38.91], [-0.03, 7.07, 37.87], [-0.03, 4.13, 36.8], [-0.03, 7.1, 34.68], [-0.03, 4.16, 33.61], [-0.03, 1.22, 32.54], [-0.03, 4.19, 30.42], [-0.03, 1.25, 29.35], [-0.03, 7.03, 28.25], [-0.01, 1.33, 26.07], [-0.01, 7.11, 25.17], [-0.0, 4.26, 24.17]], "relaxed_positions_A": [[-0.0, 8.59, 7.45], [-0.0, 7.11, 7.23], [1.34, 2.2, 7.86], [-1.35, 4.9, 7.93], [1.34, 4.35, 9.55], [1.34, 2.72, 9.52], [-0.0, 6.56, 10.27], [0.0, 4.9, 10.28], [0.0, 8.73, 11.84], [0.0, 7.08, 11.84], [-1.34, 6.55, 12.61], [-1.34, 4.9, 12.61], [1.34, 4.37, 14.16], [1.34, 2.72, 14.16], [0.0, 6.55, 14.94], [0.0, 4.9, 14.94], [0.0, 8.73, 16.49], [0.0, 7.08, 16.49], [-1.34, 6.55, 17.27], [-1.34, 4.9, 17.27], [1.35, 4.37, 18.83], [1.34, 2.72, 18.83], [0.0, 2.16, 19.58], [-0.0, 0.54, 19.59], [-0.0, 0.01, 21.24], [-0.0, 7.09, 21.16], [-1.32, 6.43, 21.74], [-1.33, 4.92, 21.87], [-0.0, 4.23, 7.45], [-0.0, 2.74, 7.23], [-1.35, 2.2, 7.86], [1.34, 4.9, 7.93], [-1.34, 4.35, 9.55], [-1.35, 2.72, 9.52], [-0.0, 2.19, 10.27], [0.0, 0.54, 10.28], [0.0, 4.37, 11.84], [0.0, 2.72, 11.84], [1.34, 6.55, 12.61], [1.34, 4.9, 12.61], [-1.34, 4.37, 14.16], [-1.34, 2.72, 14.16], [0.0, 2.18, 14.94], [0.0, 0.53, 14.94], [0.0, 4.37, 16.49], [0.0, 2.72, 16.49], [1.34, 6.55, 17.27], [1.34, 4.9, 17.27], [-1.35, 4.37, 18.83], [-1.34, 2.72, 18.83], [-0.0, 6.54, 19.57], [-0.0, 4.9, 19.58], [-0.0, 4.39, 21.18], [-0.0, 2.72, 21.23], [1.32, 6.43, 21.74], [1.33, 4.92, 21.87], [-0.01, 4.1, 42.79], [-0.01, 1.17, 41.73], [-0.01, 6.96, 40.65], [-0.02, 1.23, 38.53], [-0.02, 7.02, 37.49], [-0.02, 4.08, 36.42], [-0.02, 7.05, 34.3], [-0.02, 4.11, 33.23], [-0.02, 1.16, 32.16], [-0.02, 4.14, 30.04], [-0.02, 1.2, 28.97], [-0.02, 6.97, 27.92], [-0.02, 1.22, 25.77], [-0.02, 7.01, 24.74], [-0.01, 4.13, 24.06]], "largest_force_eV_per_A": 0.033}, "run_times": ["structure search with the learned potential PET-MAD and D3 (71 atoms): 200 s on 16 vCPUs (AMD EPYC).", "r²SCAN+rVV10 potentials and edges of a bulk crystal in our DFT code, 2 runs (3 to 4 atoms): 3 to 11 s each on 16 vCPUs (AMD EPYC).", "HSE06 band edges of a bulk crystal in our DFT code, 2 runs (3 to 4 atoms): 4 to 8 s each on 16 vCPUs (AMD EPYC).", "r²SCAN+rVV10 relaxation of a slab in our DFT code, 3 runs (15 to 71 atoms): 14 to 170 s each on 16 vCPUs (AMD EPYC, Intel Xeon).", "r²SCAN+rVV10 single point of a slab in our DFT code, 3 runs (15 to 71 atoms): 14 to 49 s each on 16 vCPUs (Intel Xeon)."]}